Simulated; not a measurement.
{"material": "P6₃/mmc C(0001) on R3c LiTaO₃(11-20)", "family": "metals on semiconductors and insulators", "design": {"substrate": "LiTaO3", "film": "C P6_3/mmc", "fit": 1}, "method": "One abrupt interface between two stoichiometric slabs in vacuum, at 0 K, with the film strained to the substrate. Indices are on the axes of each space group's standard setting. Each crystal was relaxed beforehand in r²SCAN+rVV10 in VASP. The learned potential PET-MAD ranked its faces and endings, and with D3 chose the arrangement, and but for magnetic metals and some other magnets set the film's thinning and inner displacements and each slab's far face, which DFT holds as they are. r²SCAN+rVV10 in our DFT code (PAW, 480 eV, dipole correction) relaxed up to 6 Å on each side of the interface, and the same atoms of each slab alone, for up to three pairs of endings. The values are those of the pair with the highest work of separation less the cost of its two cuts, which is the potential's less what the bare slabs gain in DFT. Band edges are those of the unstrained bulk crystals in HSE06, plus any spin–orbit shift from r²SCAN in VASP, lined up by the atoms' potentials in each slab's middle, and followed to the interface along any field there.", "check_against_measurements": {"summary": "The barriers were compared with published measurements on 249 pairs, whatever face was measured and with a pair's two barriers related by its measured gap, and were 0.45 eV off for electrons and 0.53 for holes (root mean square), with the largest misses on wide gaps. Their differences between two substrates under one metal beat predicting none, though for electrons only narrowly without the gaps of over 5 eV, but those between two metals on one substrate didn't: they were 0.44 eV off against 0.38, though 70% of those measured at 0.2 eV or more had the right sign. The works were compared with those of 62 pairs, mostly from liquid drops on ceramics or glass and then raised by 28% (the median by which the solid metals' calculated surface energies exceed their liquids' measured surface tensions), and were 0.76 J/m² too high on average, most of all on nitrides, SiC and diamond, and their differences were worse than predicting none (1.04 against 0.54 J/m²). The dipole is unchecked. Where two metals' barriers were calculated to differ by 0.65 eV or more, the measured difference was typically a third of that, so a ranking of metals is the calculation's, and may not hold in real contacts. The 25 electron barriers that were calculated at 0.6 eV or less, with 1.5 eV or more for holes, were 0.5 eV too low on average. About a fifth of the library was added after this comparison: most of its magnets, ordered alloys and semimetals, every crystal of over 24 atoms, and those with Pr, Nd or a noble gas. Eleven electron barriers with those metals, seven of them Cr's, were then 0.77 eV off, or 0.43 without Cr on BN, which was 2.2 eV too low. Three more were stopped unfinished.", "properties": {"electron barrier": {"bar": "missed, with an error in a change of substrate of 0.63 eV, against a bar of 0.40 and 1.31 for predicting no change", "least_change_taken_as_resolved": "0.65 eV"}, "hole barrier": {"bar": "missed, with an error in a change of substrate of 0.80 eV, against a bar of 0.40 and 1.71 for predicting no change", "least_change_taken_as_resolved": "0.8 eV"}}, "failed": {"a barrier's change between two metals on one substrate": "an error of 0.44 eV, against a bar of 0.40 and 0.38 for predicting no change", "work of separation": "an error in a change of 1.04 J/m², against a bar of 0.45 and 0.54 for predicting no change"}}, "known_limit": "Against measurements of liquid metals on crystals with a gap, this method's works of separation did worse than predicting no change. They are those of ideal, clean faces, and can be many times the measured ones, above all on diamond, SiC and nitrides. Our DFT code often warns that a k-mesh, which is shifted off Γ, lacks the crystal's symmetry. For 107 bulk crystals with that warning, the HSE06 gaps were within 0.1 eV of VASP's. Its effect on the slabs is untested.", "warnings": ["Nothing tests how far the two crystals would react in time, or whether this interface could be grown. Other faces, endings or oxygen contents can give very different values."], "caution": "Some of these results are doubtful; see the notes after them.", "substrate": {"formula": "LiTaO3", "space_group": "R3c", "lattice_lengths_A": [5.113, 5.113, 13.757], "face": "(11-20)", "cells_in_the_ending": 1, "outer_planes_before_relaxing": "O, O at 0.7 Å, O at 1.0 Å, Li₂Ta₂ at 1.6 Å (the cut goes through a plane of O₃, and leaves it partly filled, with O)", "on_the_relaxed_bare_face": "each element's outermost atom lies at a depth of 0.0 Å for O, 1.1 Å for Ta and 1.4 Å for Li", "hse06_gap_eV": 5.24, "r2scan_rvv10_gap_without_spin_orbit_coupling_eV": 4.32, "spin_orbit_coupling_included": true, "bare_ionisation_energy_eV": 9.06, "bare_electron_affinity_eV": 3.82}, "film": {"formula": "C", "space_group": "P6_3/mmc", "lattice_lengths_A": [2.456, 2.456, 6.64], "face": "(0001)", "cells_in_the_ending": 1, "outer_planes_before_relaxing": "C₂, C₂ at 3.3 Å", "note": "The lattice lengths are the unstrained crystal's, and the bare levels the strained film's.", "bare_work_function_eV": 4.44}, "fit": "15 cells of C(0001) on 2 of LiTaO₃(11-20), with [1-210] along [2-201], in 81.2 Å² and 280 atoms; the film is strained by +3.2% and +0.4% in the plane and +0.4% along its normal", "values": {"electron_barrier_eV": 1.01, "hole_barrier_eV": 4.23, "work_of_separation_J_per_m2": 0.29, "shortest_distance_across_A": 2.93, "interface_dipole_eV": -0.38}, "standard_errors": {"work_of_separation_J_per_m2": 0.01, "electron_barrier_eV": 0.33, "hole_barrier_eV": 0.33, "interface_dipole_eV": 0.16, "shortest_distance_across_A": 0.02}, "definitions": {"electron_barrier_eV": "The substrate's conduction edge less the Fermi level.", "hole_barrier_eV": "The Fermi level less the substrate's valence edge.", "work_of_separation_J_per_m2": "The energy to part the interface into two relaxed slabs, with the film still strained.", "shortest_distance_across_A": "The shortest distance between an atom of the substrate and one of the film.", "interface_dipole_eV": "How far joining raises the film's levels against the substrate's, from where a common vacuum level puts them.", "standard_errors": "Rough allowances for tied endings, a field in a slab, charge in r²SCAN's bands or a semimetal's gap on the k-mesh. They aren't statistical, and leave out the method's own error."}, "search": ["the learned potential PET-MAD, with D3's dispersion, relaxed 32 placings of 2 pairs of endings, and has a work of separation of 0.23 J/m² for this one", "LiTaO₃ ends, before relaxing and in one cell of its face, in O, O at 0.7 Å, O at 1.0 Å, Li₂Ta₂ at 1.6 Å (the cut goes through a plane of O₃, and leaves it partly filled, with O)", "C ends, before relaxing and in one cell of its face, in C₂, C₂ at 3.3 Å"], "other_endings": ["in the same DFT with LiTaO₃ ending in O₂, O at 0.3 Å, Li₂Ta₂ at 1.0 Å, O₂ at 1.8 Å, which ranks 0.00 J/m² behind: electron barrier 1.61 eV, hole barrier 3.63 eV, dipole −0.29 eV and work of separation 0.31 J/m², with a bare ionisation energy of 8.36 eV for LiTaO₃ and C–O nearest across (its joined cell's furthest atom, of O, moved 0.66 Å)", "another pair of endings ties with the first, in this ranking or in the potential's alone, so its values could have come first"], "bonding": "shortest distance across 2.93 Å (C–O, the film's atom first); contacts within 1.17 times their covalent radii and 0.7 Å of both atoms' shortest: none", "structure": {"cell_A": [[0.66, 7.446, 0.0], [-10.907, 0.0, 0.0], [0.0, 0.0, 48.0]], "symbols": "O O O Li Li Ta Ta O O O O O O Li Li Ta Ta O O O O O O Li Li Ta Ta O O O O O O Li Li Ta Ta O O O O O O Li Li Ta Ta O O O O O O Li Li Ta Ta O O O O O O Li Li Ta Ta O O O O O O Li Li Ta Ta O O O O O O Li Li Ta Ta O O O O O O Li Li Ta Ta O O O O O O Li Li Ta Ta O O O O O O Li Li Ta Ta O O O O O O Li Li Ta Ta O O O O O O Li Li Ta Ta O O O O O O Li Li Ta Ta O O O O O O Li Li Ta Ta O O O C C C C C C C C C C C C C C C C C C C C C C C C C C C C C C C C C C C C C C C C C C C C C C C C C C C C C C C C C C C C C C C C C C C C C C C C C C C C C C C C C C C C C C C C C C C C C C C C C C C C C C C C C C C C C C C C C C C C C C C C", "substrate_atoms": 160, "positions_from_the_learned_potential_A": [[-3.73, 5.27, 6.97], [-4.06, 1.2, 7.47], [-0.42, 3.45, 7.69], [-2.33, 3.71, 8.42], [-2.75, 0.15, 8.38], [0.42, 5.21, 8.14], [-0.08, 1.62, 8.35], [-0.13, 7.13, 8.28], [-2.05, 1.91, 9.27], [-3.89, 4.67, 9.52], [-1.15, 4.86, 9.83], [-4.8, 1.93, 10.04], [-2.71, 7.15, 10.28], [-5.3, 0.05, 11.12], [-5.15, 3.82, 10.9], [-2.89, 1.63, 10.94], [-2.56, 5.35, 10.94], [-2.91, 3.41, 11.59], [-4.42, 5.7, 11.88], [-1.4, 1.0, 11.94], [-4.14, 1.03, 12.5], [-1.68, 5.7, 12.59], [-0.22, 3.43, 12.86], [-2.36, 3.74, 13.51], [-2.69, 0.02, 13.51], [0.13, 5.35, 13.51], [-0.2, 1.63, 13.51], [0.12, 7.15, 14.17], [-2.01, 1.98, 14.42], [-3.79, 4.75, 14.51], [-1.07, 4.75, 15.07], [-4.74, 1.98, 15.16], [-2.61, 7.15, 15.42], [-5.42, 0.02, 16.07], [-5.09, 3.74, 16.07], [-2.92, 1.63, 16.07], [-2.59, 5.35, 16.07], [-2.94, 3.43, 16.72], [-4.41, 5.71, 16.98], [-1.4, 1.03, 17.06], [-4.12, 1.03, 17.63], [-1.68, 5.71, 17.72], [-0.22, 3.43, 17.97], [-2.36, 3.74, 18.62], [-2.69, 0.02, 18.62], [0.13, 5.35, 18.62], [-0.2, 1.63, 18.62], [0.12, 7.15, 19.28], [-2.01, 1.98, 19.53], [-3.79, 4.75, 19.62], [-1.07, 4.75, 20.19], [-4.74, 1.98, 20.27], [-2.61, 7.15, 20.53], [-5.42, 0.02, 21.18], [-5.09, 3.74, 21.18], [-2.92, 1.63, 21.18], [-2.59, 5.35, 21.18], [-2.94, 3.43, 21.83], [-4.41, 5.71, 22.11], [-1.41, 1.03, 22.2], [-4.13, 1.0, 22.77], [-1.7, 5.71, 22.82], [-0.17, 3.41, 23.11], [-2.44, 3.82, 23.79], [-2.58, 0.05, 23.58], [0.15, 5.36, 23.75], [-0.17, 1.62, 23.76], [0.01, 7.15, 24.43], [-2.08, 1.93, 24.67], [-3.9, 4.86, 24.88], [-1.18, 4.65, 25.16], [-4.8, 1.91, 25.45], [-2.88, 7.13, 26.41], [-5.51, 0.15, 26.32], [-5.06, 3.72, 26.23], [-2.83, 1.62, 26.35], [-2.32, 5.21, 26.53], [-3.16, 3.46, 27.02], [-1.38, 1.18, 27.27], [-1.0, 5.32, 27.68], [-9.18, 5.27, 6.97], [-9.51, 1.2, 7.47], [-5.87, 3.45, 7.69], [-7.78, 3.71, 8.42], [-8.21, 0.15, 8.38], [-5.03, 5.21, 8.14], [-5.53, 1.62, 8.35], [-5.58, 7.13, 8.28], [-7.51, 1.91, 9.27], [-9.34, 4.67, 9.52], [-6.61, 4.86, 9.83], [-10.25, 1.93, 10.04], [-8.16, 7.15, 10.28], [-10.76, 0.05, 11.12], [0.31, 3.82, 10.9], [-8.34, 1.63, 10.94], [-8.01, 5.35, 10.94], [-8.36, 3.41, 11.59], [-9.88, 5.7, 11.88], [-6.85, 1.0, 11.94], [-9.6, 1.03, 12.5], [-7.14, 5.7, 12.59], [-5.67, 3.43, 12.86], [-7.82, 3.74, 13.51], [-8.15, 0.02, 13.51], [-5.32, 5.35, 13.51], [-5.65, 1.63, 13.51], [-5.34, 7.15, 14.17], [-7.46, 1.98, 14.42], [-9.25, 4.75, 14.51], [-6.52, 4.75, 15.07], [-10.19, 1.98, 15.16], [-8.07, 7.15, 15.42], [-10.87, 0.02, 16.07], [-10.54, 3.74, 16.07], [-8.38, 1.63, 16.07], [-8.05, 5.35, 16.07], [-8.4, 3.43, 16.72], [-9.86, 5.71, 16.98], [-6.85, 1.03, 17.06], [-9.58, 1.03, 17.63], [-7.13, 5.71, 17.72], [-5.67, 3.43, 17.97], [-7.82, 3.74, 18.62], [-8.15, 0.02, 18.62], [-5.32, 5.35, 18.62], [-5.65, 1.63, 18.62], [-5.34, 7.15, 19.28], [-7.46, 1.98, 19.53], [-9.25, 4.75, 19.62], [-6.52, 4.75, 20.19], [-10.19, 1.98, 20.27], [-8.07, 7.15, 20.53], [-10.87, 0.02, 21.18], [-10.54, 3.74, 21.18], [-8.38, 1.63, 21.18], [-8.05, 5.35, 21.18], [-8.4, 3.43, 21.83], [-9.86, 5.71, 22.11], [-6.87, 1.04, 22.21], [-9.58, 1.0, 22.77], [-7.15, 5.71, 22.82], [-5.63, 3.41, 23.11], [-7.9, 3.82, 23.79], [-8.03, 0.05, 23.58], [-5.3, 5.36, 23.75], [-5.62, 1.62, 23.76], [-5.45, 7.15, 24.43], [-7.53, 1.93, 24.67], [-9.36, 4.86, 24.89], [-6.64, 4.65, 25.16], [-10.25, 1.9, 25.44], [-8.34, 7.13, 26.41], [-0.06, 0.15, 26.31], [-10.5, 3.72, 26.22], [-8.28, 1.62, 26.35], [-7.77, 5.21, 26.52], [-8.6, 3.46, 27.02], [-6.82, 1.19, 27.27], [-6.45, 5.31, 27.67], [-9.04, 1.28, 41.03], [-8.21, 2.44, 41.03], [-9.09, 1.23, 37.5], [-9.7, 2.55, 37.5], [-9.09, 1.27, 33.99], [-8.26, 2.43, 34.0], [-9.14, 1.24, 30.47], [-9.75, 2.56, 30.46], [-6.78, 2.27, 41.03], [-5.94, 3.43, 41.03], [-6.82, 2.22, 37.5], [-7.43, 3.54, 37.5], [-6.82, 2.26, 33.99], [-5.99, 3.42, 33.99], [-6.87, 2.23, 30.47], [-7.48, 3.55, 30.48], [-2.46, 1.77, 41.03], [-1.63, 2.94, 41.03], [-2.5, 1.72, 37.5], [-3.11, 3.05, 37.5], [-2.5, 1.77, 33.99], [-1.67, 2.93, 34.0], [-2.55, 1.72, 30.46], [-3.16, 3.05, 30.46], [-0.19, 2.77, 41.03], [-10.26, 3.93, 41.03], [-0.23, 2.72, 37.5], [-0.84, 4.04, 37.5], [-0.23, 2.76, 34.0], [-10.31, 3.92, 34.0], [-0.28, 2.72, 30.47], [-0.89, 4.04, 30.49], [-8.82, 3.76, 41.03], [-7.99, 4.92, 41.03], [-8.87, 3.71, 37.5], [-9.48, 5.03, 37.5], [-8.87, 3.75, 34.0], [-8.04, 4.91, 33.99], [-8.92, 3.72, 30.48], [-9.53, 5.04, 30.49], [-6.56, 4.75, 41.03], [-5.72, 5.91, 41.03], [-6.6, 4.7, 37.5], [-7.21, 6.02, 37.5], [-6.6, 4.74, 33.99], [-5.77, 5.91, 33.99], [-6.65, 4.7, 30.49], [-7.26, 6.03, 30.49], [-4.51, 3.26, 41.03], [-3.67, 4.43, 41.03], [-4.55, 3.21, 37.5], [-5.16, 4.53, 37.5], [-4.55, 3.26, 33.99], [-3.72, 4.42, 34.0], [-4.6, 3.22, 30.47], [-5.21, 4.54, 30.48], [-2.24, 4.26, 41.03], [-1.41, 5.42, 41.03], [-2.28, 4.21, 37.5], [-2.89, 5.53, 37.5], [-2.28, 4.25, 34.0], [-1.45, 5.41, 33.99], [-2.33, 4.21, 30.48], [-2.94, 5.53, 30.47], [0.03, 5.25, 41.03], [-10.04, 6.41, 41.03], [-0.01, 5.2, 37.5], [-0.62, 6.52, 37.5], [-0.01, 5.24, 33.99], [-10.09, 6.4, 33.99], [-0.06, 5.2, 30.5], [-0.67, 6.52, 30.48], [-8.6, 6.24, 41.03], [-7.77, 7.4, 41.03], [-8.65, 6.19, 37.5], [-9.92, 0.07, 37.5], [-8.65, 6.24, 33.99], [-7.82, 7.4, 33.99], [-8.7, 6.2, 30.49], [-9.97, 0.07, 30.48], [-6.34, 7.24, 41.03], [-6.16, 0.95, 41.03], [-6.38, 7.19, 37.5], [-7.65, 1.06, 37.5], [-6.38, 7.23, 34.0], [-6.21, 0.94, 34.0], [-6.44, 7.19, 30.47], [-7.7, 1.07, 30.47], [-4.29, 5.75, 41.03], [-3.45, 6.91, 41.03], [-4.33, 5.7, 37.5], [-4.94, 7.02, 37.5], [-4.33, 5.74, 34.0], [-3.5, 6.9, 34.0], [-4.38, 5.7, 30.47], [-5.0, 7.02, 30.46], [-2.02, 6.74, 41.03], [-1.85, 0.45, 41.03], [-2.06, 6.69, 37.5], [-3.33, 0.56, 37.5], [-2.06, 6.73, 33.99], [-1.89, 0.45, 33.99], [-2.11, 6.69, 30.47], [-3.38, 0.57, 30.47], [-0.41, 0.29, 41.03], [-10.48, 1.45, 41.03], [-0.45, 0.24, 37.5], [-1.07, 1.56, 37.5], [-0.45, 0.28, 33.99], [-10.53, 1.44, 34.0], [-0.5, 0.24, 30.47], [-1.11, 1.56, 30.47], [-4.73, 0.78, 41.03], [-3.89, 1.94, 41.03], [-4.77, 0.73, 37.5], [-5.38, 2.05, 37.5], [-4.77, 0.77, 33.99], [-3.94, 1.94, 33.99], [-4.83, 0.73, 30.46], [-5.43, 2.06, 30.47]], "relaxed_positions_A": [[-3.73, 5.27, 6.97], [-4.06, 1.2, 7.47], [-0.42, 3.45, 7.69], [-2.33, 3.71, 8.42], [-2.75, 0.15, 8.38], [0.42, 5.21, 8.14], [-0.08, 1.62, 8.35], [-0.13, 7.13, 8.28], [-2.05, 1.91, 9.27], [-3.89, 4.67, 9.52], [-1.15, 4.86, 9.83], [-4.8, 1.93, 10.04], [-2.71, 7.15, 10.28], [-5.3, 0.05, 11.12], [-5.15, 3.82, 10.9], [-2.89, 1.63, 10.94], [-2.56, 5.35, 10.94], [-2.91, 3.41, 11.59], [-4.42, 5.7, 11.88], [-1.4, 1.0, 11.94], [-4.14, 1.03, 12.5], [-1.68, 5.7, 12.59], [-0.22, 3.43, 12.86], [-2.36, 3.74, 13.51], [-2.69, 0.02, 13.51], [0.13, 5.35, 13.51], [-0.2, 1.63, 13.51], [0.12, 7.15, 14.17], [-2.01, 1.98, 14.42], [-3.79, 4.75, 14.51], [-1.07, 4.75, 15.07], [-4.74, 1.98, 15.16], [-2.61, 7.15, 15.42], [-5.42, 0.02, 16.07], [-5.09, 3.74, 16.07], [-2.92, 1.63, 16.07], [-2.59, 5.35, 16.07], [-2.94, 3.43, 16.72], [-4.41, 5.71, 16.98], [-1.4, 1.03, 17.06], [-4.12, 1.03, 17.63], [-1.68, 5.71, 17.72], [-0.22, 3.43, 17.97], [-2.36, 3.74, 18.62], [-2.69, 0.02, 18.62], [0.13, 5.35, 18.62], [-0.2, 1.63, 18.62], [0.12, 7.15, 19.28], [-2.01, 1.98, 19.53], [-3.79, 4.75, 19.62], [-1.07, 4.75, 20.19], [-4.74, 1.98, 20.27], [-2.61, 7.15, 20.53], [-5.42, 0.02, 21.18], [-5.09, 3.74, 21.18], [-2.92, 1.63, 21.18], [-2.59, 5.35, 21.18], [-2.94, 3.43, 21.83], [-4.4, 5.7, 22.12], [-1.42, 1.05, 22.21], [-4.12, 1.0, 22.77], [-1.67, 5.74, 22.78], [-0.15, 3.4, 23.12], [-2.5, 3.78, 23.81], [-2.57, 0.06, 23.58], [0.15, 5.35, 23.76], [-0.15, 1.62, 23.79], [0.01, 7.15, 24.43], [-2.07, 1.92, 24.69], [-3.93, 4.88, 24.94], [-1.27, 4.66, 25.08], [-4.77, 1.9, 25.46], [-2.85, 7.11, 26.47], [-5.51, 0.08, 26.38], [-5.08, 3.78, 26.4], [-2.81, 1.61, 26.38], [-2.29, 5.2, 26.53], [-3.12, 3.46, 27.05], [-1.33, 1.19, 27.26], [-0.82, 5.23, 27.51], [-9.18, 5.27, 6.97], [-9.51, 1.2, 7.47], [-5.87, 3.45, 7.69], [-7.78, 3.71, 8.42], [-8.21, 0.15, 8.38], [-5.03, 5.21, 8.14], [-5.53, 1.62, 8.35], [-5.58, 7.13, 8.28], [-7.51, 1.91, 9.27], [-9.34, 4.67, 9.52], [-6.61, 4.86, 9.83], [-10.25, 1.93, 10.04], [-8.16, 7.15, 10.28], [-10.76, 0.05, 11.12], [0.31, 3.82, 10.9], [-8.34, 1.63, 10.94], [-8.01, 5.35, 10.94], [-8.36, 3.41, 11.59], [-9.88, 5.7, 11.88], [-6.85, 1.0, 11.94], [-9.6, 1.03, 12.5], [-7.14, 5.7, 12.59], [-5.67, 3.43, 12.86], [-7.82, 3.74, 13.51], [-8.15, 0.02, 13.51], [-5.32, 5.35, 13.51], [-5.65, 1.63, 13.51], [-5.34, 7.15, 14.17], [-7.46, 1.98, 14.42], [-9.25, 4.75, 14.51], [-6.52, 4.75, 15.07], [-10.19, 1.98, 15.16], [-8.07, 7.15, 15.42], [-10.87, 0.02, 16.07], [-10.54, 3.74, 16.07], [-8.38, 1.63, 16.07], [-8.05, 5.35, 16.07], [-8.4, 3.43, 16.72], [-9.86, 5.71, 16.98], [-6.85, 1.03, 17.06], [-9.58, 1.03, 17.63], [-7.13, 5.71, 17.72], [-5.67, 3.43, 17.97], [-7.82, 3.74, 18.62], [-8.15, 0.02, 18.62], [-5.32, 5.35, 18.62], [-5.65, 1.63, 18.62], [-5.34, 7.15, 19.28], [-7.46, 1.98, 19.53], [-9.25, 4.75, 19.62], [-6.52, 4.75, 20.19], [-10.19, 1.98, 20.27], [-8.07, 7.15, 20.53], [-10.87, 0.02, 21.18], [-10.54, 3.74, 21.18], [-8.38, 1.63, 21.18], [-8.05, 5.35, 21.18], [-8.4, 3.43, 21.83], [-9.85, 5.7, 22.12], [-6.87, 1.05, 22.21], [-9.58, 1.01, 22.78], [-7.13, 5.74, 22.78], [-5.6, 3.4, 23.12], [-7.95, 3.78, 23.8], [-8.03, 0.06, 23.58], [-5.3, 5.35, 23.76], [-5.61, 1.62, 23.79], [-5.44, 7.15, 24.43], [-7.52, 1.92, 24.69], [-9.38, 4.88, 24.94], [-6.72, 4.66, 25.07], [-10.23, 1.91, 25.46], [-8.3, 7.12, 26.46], [-0.05, 0.09, 26.37], [-10.53, 3.79, 26.4], [-8.26, 1.62, 26.38], [-7.74, 5.2, 26.52], [-8.57, 3.47, 27.05], [-6.78, 1.2, 27.26], [-6.26, 5.25, 27.5], [-9.11, 1.29, 40.64], [-8.28, 2.45, 40.64], [-9.15, 1.24, 37.11], [-9.76, 2.56, 37.11], [-9.13, 1.26, 33.74], [-8.3, 2.42, 33.74], [-9.19, 1.22, 30.34], [-9.8, 2.54, 30.34], [-6.84, 2.28, 40.64], [-6.01, 3.44, 40.64], [-6.88, 2.23, 37.11], [-7.5, 3.55, 37.11], [-6.87, 2.25, 33.74], [-6.03, 3.41, 33.74], [-6.92, 2.22, 30.34], [-7.53, 3.54, 30.35], [-2.52, 1.78, 40.64], [-1.69, 2.94, 40.64], [-2.57, 1.73, 37.11], [-3.18, 3.05, 37.11], [-2.55, 1.76, 33.74], [-1.72, 2.92, 33.74], [-2.6, 1.72, 30.34], [-3.21, 3.04, 30.35], [-0.25, 2.78, 40.64], [-10.32, 3.94, 40.64], [-0.3, 2.73, 37.11], [-0.91, 4.05, 37.11], [-0.28, 2.75, 33.74], [-10.35, 3.91, 33.74], [-0.33, 2.71, 30.34], [-0.95, 4.03, 30.35], [-8.89, 3.77, 40.64], [-8.06, 4.93, 40.64], [-8.93, 3.72, 37.11], [-9.54, 5.04, 37.11], [-8.92, 3.74, 33.74], [-8.08, 4.9, 33.74], [-8.97, 3.7, 30.35], [-9.59, 5.02, 30.35], [-6.62, 4.76, 40.64], [-5.79, 5.92, 40.64], [-6.66, 4.71, 37.11], [-7.27, 6.03, 37.11], [-6.64, 4.73, 33.74], [-5.82, 5.9, 33.74], [-6.7, 4.7, 30.36], [-7.31, 6.01, 30.35], [-4.57, 3.27, 40.64], [-3.74, 4.43, 40.64], [-4.61, 3.22, 37.11], [-5.23, 4.54, 37.11], [-4.6, 3.25, 33.74], [-3.76, 4.41, 33.74], [-4.65, 3.21, 30.35], [-5.26, 4.53, 30.35], [-2.3, 4.27, 40.64], [-1.47, 5.43, 40.64], [-2.34, 4.22, 37.11], [-2.96, 5.54, 37.11], [-2.33, 4.24, 33.74], [-1.49, 5.4, 33.74], [-2.38, 4.2, 30.35], [-2.99, 5.52, 30.33], [-0.03, 5.26, 40.64], [-10.1, 6.42, 40.64], [-0.08, 5.21, 37.11], [-0.69, 6.53, 37.11], [-0.06, 5.23, 33.74], [-10.13, 6.39, 33.74], [-0.11, 5.19, 30.36], [-0.72, 6.51, 30.35], [-8.67, 6.25, 40.64], [-7.84, 7.41, 40.64], [-8.71, 6.2, 37.11], [-9.98, 0.08, 37.11], [-8.7, 6.22, 33.74], [-7.86, 7.38, 33.74], [-8.75, 6.18, 30.34], [-10.02, 0.06, 30.34], [-6.4, 7.24, 40.64], [-6.23, 0.96, 40.64], [-6.44, 7.19, 37.11], [-7.72, 1.07, 37.11], [-6.42, 7.22, 33.74], [-6.25, 0.93, 33.74], [-6.48, 7.18, 30.34], [-7.75, 1.05, 30.34], [-4.35, 5.75, 40.64], [-3.52, 6.92, 40.64], [-4.39, 5.7, 37.11], [-5.01, 7.03, 37.11], [-4.38, 5.73, 33.74], [-3.54, 6.89, 33.73], [-4.43, 5.69, 30.34], [-5.05, 7.01, 30.33], [-2.08, 6.75, 40.64], [-1.91, 0.46, 40.64], [-2.12, 6.7, 37.11], [-3.4, 0.57, 37.11], [-2.11, 6.72, 33.74], [-1.93, 0.44, 33.74], [-2.16, 6.68, 30.33], [-3.43, 0.56, 30.33], [-0.47, 0.29, 40.64], [-10.54, 1.46, 40.64], [-0.52, 0.24, 37.11], [-1.13, 1.57, 37.11], [-0.5, 0.27, 33.74], [-10.57, 1.43, 33.74], [-0.55, 0.23, 30.35], [-1.16, 1.55, 30.35], [-4.79, 0.79, 40.64], [-3.96, 1.95, 40.64], [-4.83, 0.74, 37.11], [-5.45, 2.06, 37.11], [-4.81, 0.76, 33.74], [-3.98, 1.93, 33.74], [-4.87, 0.73, 30.33], [-5.48, 2.05, 30.33]], "largest_force_eV_per_A": 0.125}, "notes_on_the_results": {"warnings": ["LiTaO₃'s bare levels, and so the dipole, are those of its partly filled plane, and may be far from a real surface's. So may the line-up, where the crystals hardly bond.", "C has few states at its Fermi level, which its faces, strain or doping can therefore move, and it's calculated without spin–orbit coupling. On this k-mesh its slab shows a gap of 0.30 eV, within which that level is unsure, and the standard errors allow half of it."]}, "run_times": ["structure search with the learned potential PET-MAD and D3 (280 atoms): 1,350 s on 16 vCPUs (AMD EPYC).", "r²SCAN+rVV10 potentials and edges of a bulk crystal in our DFT code (10 atoms): 17 s on 16 vCPUs (Intel Xeon).", "HSE06 band edges of a bulk crystal in our DFT code (10 atoms): 10 s on 16 vCPUs (AMD EPYC).", "r²SCAN+rVV10 relaxation of a slab in our DFT code, 5 runs (120 to 280 atoms): 82 to 1,200 s each on 16 vCPUs (AMD EPYC).", "r²SCAN+rVV10 single point of a slab in our DFT code, 2 runs (280 atoms): 372 to 397 s each on 60 vCPUs (Intel Xeon).", "r²SCAN+rVV10 single point of a slab in our DFT code, 3 runs (120 to 160 atoms): 52 to 308 s each on 16 vCPUs (AMD EPYC)."]}